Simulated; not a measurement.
{"property": "energy of slip along a plane", "host": "TiAl3", "host_structure": "D0₂₂", "slip": "slip by [1 0 0] on (0 1 0)", "series": ["The slip by [1 0 0] on (0 1 0) in D0₂₂ crystals", "Slip in D0₂₂ TiAl3"], "definition": "It's the generalised stacking-fault energy: the excess over the perfect crystal, for each unit of area, as the crystal above a plane slips on that below. Its highest value is the unstable fault energy, and isn't a dislocation's Peierls barrier. On the straight path the atoms and the cell relax only along the normal. Its second half mirrors its first. On the free path they also relax sideways, at right angles to the vector. No atom relaxes along the vector, and the plane keeps its smallest cell, so a lower route may exist. This slip was chosen for its wide gap and short vector, and needn't be one that the crystal uses. Where the plane has unlike gaps between its layers of atoms, the curve is for one of them, which the structure shows.", "method": "r²SCAN, with plane waves and PAW, in a leaning periodic cell of 48 atoms with no vacuum, and one slip plane in its 23 Å. The learned potential PET-MAD mapped 143 shifts, up to 1.3 Å to either side of the straight path. Its lowest route gave the free path's starts. The plane waves faded out smoothly about a cutoff of 360 eV, with Gaussian smearing of 0.2 eV, and energies are taken to zero width. It was relaxed on 9×4×1 (generalised) k-points, and its energy is on 15×7×2 (generalised). The DFT code's search for lower electronic states ran on each final structure, on the coarser mesh, and included magnetic ones. PBEsol, RPBE and LDA repeated the highest points as single points on r²SCAN's structures, at 330, 330 and 330 eV. The structures were scaled by 0.998 for PBEsol, 1.013 for RPBE and 0.989 for LDA, which brings the pure host to that functional's own volume. There is no spin–orbit coupling, and no vibration or temperature. Neighbours are listed out to 3.30 Å, or to 1.22 times the nearest one's distance if that is more.", "known_errors": "The energy of slip hasn't been checked against measurements. Cells half as long again moved six curves' tops by 0.3% on average. A search on a wider grid, with about four times the points, found no lower unbroken path for any of 20 curves drawn at random.", "doubts": ["Some of these results are doubtful; see the notes after them."], "geometry_r2SCAN": {"vector_in_the_printed_cells_ang": [-3.825, 0.0, 0.0], "its_length_ang": 3.825, "gap_between_the_atomic_planes_ang": 1.913}, "straight_path": {"highest_energy_mJ_per_m2": {"r2SCAN": 2317, "PBEsol": 2240, "RPBE": 2002, "LDA": 2303}, "agreement": "The methods agree on the sign. They span 315, or 14% of their mean size.", "its_share_of_the_vector": 0.5, "steepest_slope_r2SCAN_GPa": 22.4, "curve_r2SCAN": {"share_of_the_vector": [0.071, 0.143, 0.214, 0.286, 0.357, 0.429, 0.5], "energy_mJ_per_m2": [249, 814, 1399, 1855, 2154, 2283, 2317], "restoring_stress_GPa": [16.77, 22.36, 19.3, 13.68, 7.13, 2.58, 0.0], "expansion_along_the_normal_ang": [0.06, 0.2, 0.37, 0.52, 0.66, 0.76, 0.8], "largest_moment_muB": [0.0, 0.0, 0.0, 0.0, 0.0, 0.41, 0.48], "shortest_distance_across_the_plane_ang": ["Ti–Al 2.57", "Ti–Al 2.54", "Ti–Al 2.56", "Al–Al 2.61", "Al–Al 2.64", "Al–Al 2.66", "Al–Al 2.67"]}, "at_the_highest_point_r2SCAN": {"on_the_coarser_mesh_mJ_per_m2": 2335, "nearest_inequivalent_atoms": [{"element": "Al", "height_ang": -3.2, "neighbours_ang": "2 Ti at 2.717, 2 Ti at 2.726, 2 Al at 2.852, 4 Al at 2.870, 2 Al at 2.899", "bader_charge_e": -0.29, "moment_muB": 0.02}, {"element": "Al", "height_ang": -1.42, "neighbours_ang": "2 Ti at 2.702, 1 Ti at 2.731, 2 Al at 2.792, 4 Al at 2.872", "bader_charge_e": -0.31, "moment_muB": 0.03}, {"element": "Al", "height_ang": -1.31, "neighbours_ang": "1 Al at 2.669, 2 Al at 2.696, 1 Al at 2.852, 2 Ti at 2.870, 2 Al at 2.872, 1 Ti at 2.939", "bader_charge_e": -0.36, "moment_muB": 0.02}, {"element": "Ti", "height_ang": -1.27, "neighbours_ang": "2 Al at 2.717, 1 Al at 2.731, 4 Al at 2.870, 2 Al at 2.892", "bader_charge_e": 0.92, "moment_muB": 0.48}, {"element": "Al", "height_ang": 1.36, "neighbours_ang": "1 Al at 2.669, 2 Al at 2.696, 1 Al at 2.852, 2 Ti at 2.870, 2 Al at 2.872, 1 Ti at 2.939", "bader_charge_e": -0.36, "moment_muB": 0.02}, {"element": "Al", "height_ang": 1.46, "neighbours_ang": "2 Ti at 2.702, 1 Ti at 2.731, 2 Al at 2.792, 4 Al at 2.872", "bader_charge_e": -0.31, "moment_muB": 0.03}], "cell_ang": [[3.825, 0.0, 0.0], [0.0, 8.559, 0.0], [-1.913, 0.0, 23.747]], "atoms_ang": ["Ti 1.913 4.280 0.849", "Al 1.913 0.000 0.850", "Al 0.000 2.140 0.847", "Al 0.000 6.420 0.847", "Ti 0.000 0.000 2.764", "Al 0.000 4.280 2.757", "Al 1.913 6.420 2.761", "Al 1.913 2.140 2.761", "Ti 1.913 4.280 4.670", "Al 1.913 0.000 4.682", "Al 0.000 2.140 4.672", "Al 0.000 6.420 4.672", "Ti 0.000 0.000 6.601", "Al 0.000 4.280 6.566", "Al 1.913 6.420 6.588", "Al 1.913 2.140 6.588", "Ti 1.913 4.280 8.415", "Al 1.913 0.000 8.544", "Al 0.000 2.140 8.529", "Al 0.000 6.420 8.529", "Ti 0.000 0.000 10.474", "Al 0.000 4.280 10.323", "Al 1.913 6.420 10.430", "Al 1.913 2.140 10.430", "Ti 0.000 4.280 13.054", "Al 0.000 0.000 13.205", "Al 1.913 2.140 13.099", "Al 1.913 6.420 13.099", "Ti 1.913 0.000 15.114", "Al 1.913 4.280 14.985", "Al 0.000 6.420 14.999", "Al 0.000 2.140 14.999", "Ti 0.000 4.280 16.927", "Al 0.000 0.000 16.963", "Al 1.913 2.140 16.941", "Al 1.913 6.420 16.941", "Ti 1.913 0.000 18.859", "Al 1.913 4.280 18.846", "Al 0.000 6.420 18.857", "Al 0.000 2.140 18.857", "Ti 0.000 4.280 20.765", "Al 0.000 0.000 20.771", "Al 1.913 2.140 20.768", "Al 1.913 6.420 20.768", "Ti 1.913 0.000 22.680", "Al 1.913 4.280 22.679", "Al 0.000 6.420 22.682", "Al 0.000 2.140 22.682"]}}, "free_path": "It leapt 1.6 Å sideways between two points, past a ridge that wasn't calculated, so it gives no barrier.", "perfect_crystal_r2SCAN": {"space_group": "I4/mmm (139)", "unstrained_cell_to_which_the_indices_refer": {"a_ang": 3.825, "b_ang": 3.825, "c_ang": 8.56, "alpha": 90.0, "beta": 90.0, "gamma": 90.0}, "bulk_modulus_at_fixed_shape_and_sites_GPa": 115, "atoms": [{"element": "Ti", "neighbours_ang": "4 Al at 2.705, 8 Al at 2.870", "bader_charge_e": 0.89}, {"element": "Al", "neighbours_ang": "4 Ti at 2.705, 8 Al at 2.870", "bader_charge_e": -0.27}]}, "notes_on_the_results": {"doubts": ["r²SCAN gave atoms moments of up to 0.48 μB, though the host isn't a magnet. It tends to overstate metals' magnetism."]}, "run_times": ["r²SCAN relaxation of the perfect crystal, in the DFT code (4 atoms): 43 s on 8 vCPUs (AMD EPYC).", "a search of paths of slip on the learned potential PET-MAD (28 atoms): 45 s on 16 vCPUs (AMD EPYC).", "r²SCAN single points of the perfect crystal, in the DFT code (48 atoms): 134 s on 8 vCPUs (AMD EPYC).", "r²SCAN relaxations and single points along a slip, in the DFT code, 21 runs (48 atoms): 100 to 449 s each on 16 vCPUs (AMD EPYC).", "PBEsol search for the perfect crystal's volume, in the DFT code (4 atoms): 13 s on 8 vCPUs (AMD EPYC).", "PBEsol single points on r²SCAN's structures, in the DFT code (48 atoms): 135 s on 16 vCPUs (AMD EPYC).", "RPBE search for the perfect crystal's volume, in the DFT code (4 atoms): 16 s on 8 vCPUs (AMD EPYC).", "RPBE single points on r²SCAN's structures, in the DFT code (48 atoms): 150 s on 16 vCPUs (AMD EPYC).", "LDA search for the perfect crystal's volume, in the DFT code (4 atoms): 13 s on 8 vCPUs (AMD EPYC).", "LDA single points on r²SCAN's structures, in the DFT code (48 atoms): 121 s on 16 vCPUs (AMD EPYC)."]}